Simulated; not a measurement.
{"property": "ideal tensile strength", "host": "AlSb", "host_structure": "zinc-blende", "load": "tension along [1 1 0]", "series": ["Ideal strengths of zinc-blende AlSb", "The ideal strength of zinc-blende crystals in tension along [1 1 0]"], "definition": "The crystal is stretched along [1 1 0], which is z, with its atoms and the other five stresses relaxed. The x axis is along [0 0 1]. The ideal strength is the first peak of the true stress against the engineering strain, along a path that keeps the cell's periodicity and the symmetry that the load leaves. It is an upper bound for a crystal with no defects, and real ones usually fail far below it.", "method": "r²SCAN, PBEsol and RPBE each relaxed the crystal and followed its own path, in VASP 6.6.1 (a patched build), in a cell of 2 atoms with 4,096 k-points and Gaussian smearing of 0.1 eV. All values are from plane waves to 600 eV and the PAW datasets Al and Sb_d_GW. Stresses were corrected for the basis's Pulay stress. An optimiser of ours relaxed whatever the load's symmetry leaves free, until what was left should change the stress by about 1% or 0.02 GPa, though a point, even the peak, can be some 6% high where the crystal is about to give way. The highest point was then nudged, within that symmetry, and relaxed again more tightly. A fall of under 2% or 0.03 GPa isn't counted as a peak. The peak is the highest calculated point, so its strain can be off by half a step, and its stress can be about 2% low. HSE06 is a single point at r²SCAN's peak, on 125 k-points. Its stress is the slope of its energy along that path, with r²SCAN's change to the finer mesh added, so it only estimates its own peak. The runs had no spin, and at the highest stress a start from parallel moments found no lower state. r²SCAN's path was tested near its highest stress, and further back if it was unstable there. The test took the phonons by finite displacements (Phonopy), at the 16 wavevectors of a supercell of 32 atoms with 32 k-points, and long waves in every direction from the elastic constants under that stress. It misses instabilities at other wavevectors, and any that has healed by that strain. Wavevectors are in the conventional cell's reciprocal vectors. Gaps are those on the k-mesh. There is no spin–orbit coupling, zero-point motion or temperature.", "known_errors": "On the cases calculated so far, the main method missed its check against published measurements, most of them taken from abstracts or at second hand: the limit in tension should be at least the strength of the best whiskers, nanowires and sheets, and was 2.4 times that at the median of 31 axes. But it was over 10% below in 5, mostly fcc metals along [1 1 0], whose measurements are themselves doubtful. Over all, the order was right in 84% of the pairs whose measurements differ by over 30%. In a sample of cases, a finer k-mesh with less smearing moved most peaks by under 1%, but several metals' by up to 7%. Where a curve pauses, the mesh can also decide whether that pause counts as the first peak, and so change the value severalfold. Single points in a second code, our DFT code, on the same structures gave most peak stresses within 2%, and all over 1 GPa within 6%. Where PBEsol's peak was estimated in the same way as HSE06's, as a test, it missed that functional's own by 1% at the median, but by over 10% in a few cases.", "doubts": ["Some of these results are doubtful; see the notes after them."], "peak_stress_GPa": {"r2SCAN": 10.8, "PBEsol": 8.47, "RPBE": 9.23, "HSE06": 11.3}, "agreement": "The methods span 2.83 GPa, or 28% of their mean size.", "strain_at_the_peak_percent": {"r2SCAN": 25.0, "PBEsol": 17.5, "RPBE": 22.5}, "how_the_path_ends": {"r2SCAN, PBEsol and RPBE": "The stress passes through a smooth peak."}, "earlier_instability": "In r²SCAN no tested phonon or long wave is clearly unstable at a strain of 20.0%, where the stress is 97% of its highest.", "peak_stress_over_modulus_under_this_load_r2SCAN": 0.126, "unstrained_crystal": {"space_group": "F-43m (216)", "conventional_cell_to_which_the_indices_refer": {"r2SCAN": {"a_ang": 6.176}, "PBEsol": {"a_ang": 6.158}, "RPBE": {"a_ang": 6.276}}, "modulus_under_this_load_from_the_elastic_constants_r2SCAN_GPa": 86, "the_same_from_a_parabola_through_the_path's_first_three_points_r2SCAN_GPa": 89, "structure_r2SCAN": {"cell_ang": [[3.088, -2.183, 2.183], [3.088, 2.183, 2.183], [0.0, 0.0, 4.367]], "atoms_ang": ["Al 0.000 0.000 0.000", "Sb 1.544 0.000 2.183"]}}, "path_r2SCAN": {"columns": ["strain_percent", "stress_GPa", "energy_meV_per_atom", "volume_change_percent", "strain_along_x_percent", "strain_along_y_percent", "the_Al–Sb_bond_that_stretches_most_ang", "gap_eV"], "rows": ["0.0 | 0.0 | 0.0 | 0.0 | 0.0 | 0.0 | 2.674 | 1.5", "1.0 | 0.86 | 0.8 | 0.5 | -0.5 | 0.0 | 2.683 | 1.42", "2.5 | 2.03 | 4.7 | 1.2 | -1.1 | -0.1 | 2.696 | 1.28", "5.0 | 3.84 | 18.1 | 2.4 | -2.4 | -0.1 | 2.72 | 1.0", "7.5 | 5.43 | 38.8 | 3.5 | -3.6 | -0.1 | 2.745 | 0.75", "10.0 | 6.81 | 65.7 | 4.4 | -4.9 | -0.1 | 2.773 | 0.53", "12.5 | 8.0 | 97.9 | 5.3 | -6.3 | -0.1 | 2.801 | 0.36", "15.0 | 9.0 | 134.2 | 6.1 | -7.7 | -0.1 | 2.831 | 0.22", "17.5 | 9.82 | 173.7 | 6.7 | -9.2 | 0.0 | 2.861 | 0.09", "20.0 | 10.5 | 215.6 | 7.2 | -10.7 | 0.1 | 2.892 | 0.0", "22.5 | 10.8 | 258.5 | 6.9 | -12.8 | 0.1 | 2.918 | 0.0", "25.0 | 10.8 | 301.0 | 5.9 | -15.3 | 0.1 | 2.941 | 0.0", "27.5 | 10.7 | 342.0 | 4.3 | -18.1 | 0.0 | 2.959 | 0.0", "30.0 | 9.77 | 380.4 | -0.6 | -23.2 | -0.5 | 2.957 | 0.0"]}, "tests_of_stability_r2SCAN": {"columns": ["strain_percent", "lowest_phonon", "stiffness_of_the_softest_long_wave_GPa"], "rows": ["20.0 | 1.65 THz at q = (0, 0.5, -0.5) | 5.4"]}, "path_PBEsol_strain_percent_and_stress_GPa": "0.0 -0.01; 1.0 0.75; 2.5 1.83; 5.0 3.46; 7.5 4.91; 10.0 6.16; 12.5 7.23; 15.0 8.1; 17.5 8.47; 20.0 8.42; 22.5 7.26", "path_RPBE_strain_percent_and_stress_GPa": "0.0 0.0; 1.0 0.71; 2.5 1.77; 5.0 3.35; 7.5 4.74; 10.0 5.93; 12.5 6.95; 15.0 7.79; 17.5 8.48; 20.0 9.0; 22.5 9.23; 25.0 9.18; 27.5 9.1", "at_the_highest_stress_r2SCAN": {"space_group": "Imm2 (44)", "stresses_xx_yy_zz_yz_xz_xy_GPa_tension_positive": [0.0, -0.04, 10.8, 0.0, 0.0, 0.0], "bonds_in_the_cell_with_their_lengths_unstrained_and_here_ang": ["2 Al–Sb: 2.67 to 2.94", "2 Al–Sb: 2.67 to 2.66"], "structure": {"cell_ang": [[2.615, -2.185, 2.729], [2.615, 2.185, 2.729], [0.0, 0.0, 5.459]], "atoms_ang": ["Al 0.106 0.000 0.000", "Sb 1.201 0.000 2.729"]}}, "gaps_there_on_HSE06's_mesh_eV": {"HSE06": 0.0, "r2SCAN": 0.0}, "notes_on_the_results": {"doubts": ["HSE06's estimate is rough, since on its coarser k-mesh the same estimate of r²SCAN's own stress is 16% off."]}, "run_times": ["r²SCAN relaxation of the crystal, in VASP (2 atoms): 251 s on 16 vCPUs (AMD EPYC).", "r²SCAN relaxations along the path, in VASP, 3 runs (2 atoms): 315 to 1,454 s each on 16 vCPUs (AMD EPYC).", "r²SCAN single point at the peak, and a trial of moments, in VASP (2 atoms): 502 s on 16 vCPUs (Intel Xeon).", "HSE06 single point at the peak, in VASP (2 atoms): 1,037 s on 32 vCPUs (AMD EPYC).", "r²SCAN single point at the peak, in VASP (2 atoms): 22 s on 16 vCPUs (AMD EPYC).", "r²SCAN phonons and stiffness of the unstrained crystal, in VASP (32 atoms): 3,959 s on 32 vCPUs (Intel Xeon).", "r²SCAN phonons and stiffness of the strained crystal, in VASP (32 atoms): 3,983 s on 32 vCPUs (Intel Xeon).", "PBEsol relaxation of the crystal, in VASP (2 atoms): 19 s on 16 vCPUs (AMD EPYC).", "PBEsol relaxations along the path, in VASP (2 atoms): 615 s on 16 vCPUs (Intel Xeon).", "RPBE relaxation of the crystal, in VASP (2 atoms): 33 s on 16 vCPUs (Intel Xeon).", "RPBE relaxations along the path, in VASP (2 atoms): 1,070 s on 16 vCPUs (AMD EPYC)."]}